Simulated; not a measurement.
{"subject": "Diffusion of S in place of Si, with one Si vacancy, along the coherent interface of C54 TiSi2(001) with O-terminated α-quartz SiO2(0001)", "series": ["Vacancies, alone or with a guest, diffusing along the coherent interface of C54 TiSi2(001) with O-terminated α-quartz SiO2(0001), in which the moving element changes", "Diffusion of S in place of Si, with one Si vacancy, along interfaces of TiSi2 (C54), in which the liner or cap changes"], "method": "Plane-wave PAW r²SCAN, at a cutoff of 540 eV, with no spin–orbit coupling, zero-point energy, tunnelling or entropy. The periodic cell has 108 sites and one defect, 8.2 Å from its images. Its size is fixed, as are the atoms at its second interface, 12.8 Å away through the TiSi2 and 11.5 Å on the other side. The perfect crystal's cell has 96 sites, and meshes that are about as dense. A learned potential proposed the defect's forms and the hops between them, some of several atoms at once, from 4.5 Å into the TiSi2, where heights are negative, to 1.0 Å beyond the interface. Any Si site of the SiO2 in that zone counted as the wire's do. The guest wasn't tried on the other sites of the SiO2 or inside that, where it may lie lower. An optimiser of ours then relaxed on r²SCAN's forces the forms that might be lowest, and the forms and saddles of the lowest routes, aiming at 0.03 eV/Å, on 6 k-points and with a Gaussian smearing of 0.25 eV. Those runs had no spin. It passed by those of the host's hops that the potential, corrected by the case's DFT results, put about 0.3 eV or more under their route's top. For some lesser hop it found only a path that stays under the route's top, and no saddle. Hops in which atoms pass from site to site in a ring round the cell, or that take an antisite about half its width from the rest of the defect, were left out. Each relaxed hop was traced from end to end, in steps that move no atom by more than about 1 Å, so a short one may have no points but its ends and its top. No frequencies were calculated. Each energy is a single point on 41 k-points, with a search for lower electronic states, extrapolated from a smearing of 0.15 eV. There the program solves a few k-points and interpolates to the rest, and the search's trials take a coarser mesh. The other methods are such single points on r²SCAN's deciding structures, on 41 k-points, scaled to their own volume of TiSi2: PBEsol (510 eV, lengths × 0.996) and RPBE (510 eV, lengths × 1.0114). Lengths, charges and moments are r²SCAN's. A route is a chain of hops that carries S on without end, at least partly along the named direction, and its migration barrier is its highest point over that defect's lowest form. A guest and its vacancy or extra atom travel together, within about half the cell's width, so routes on which they part are left out. Of the host's atoms only Si was sent from site to site, so forms and routes with antisites weren't sought, though any that turned up count. They could raise or lower the barrier. Each migration barrier counts from the lowest state in its own cell, so where the interface binds the mover it can have a higher one than the crystal and still carry more.", "known_errors": "In random cases without a gap, a second search, twice as hard and on another potential, changed the easiest direction's value by 0.03 eV on average (2% of the mean value), and by over 0.1 eV in 4 of 32, and the other direction's by 0.02 eV on average (1% of the mean value), and by over 0.1 eV in 3 of 32. In tests, mostly of metals' grain boundaries, a new search in a cell of about twice the area changed the easiest direction's value by 0.15 eV on average (8% of the mean value), and by over 0.1 eV in 7 of 12, and the other direction's by 0.13 eV on average (6% of the mean value), and by over 0.1 eV in 3 of 11. One ordered boundary or interface at 0 K isn't a real one, which is more disordered and has many routes. ", "lab_check": "This sort missed its lab check, of activation energies along wires' interfaces. Differences between liners or caps were off by 0.39 eV, or 128% of their measured size. Real liners and caps are often amorphous, and ours are crystals.", "clean_interface": {"method": "r²SCAN", "surface_cells_of_wire_and_partner": [1, 1], "angle_between_their_shortest_lattice_vectors_deg": 0.1, "wire_strain_percent": 0, "partner_principal_strains_percent": [-2.9, -3.4], "wire_thickness_A": 12.8, "partner_thickness_A": 11.4, "wire_atoms_in_a_full_layer": 9, "wire_atoms_added_at_the_interface": -6, "wires_outer_layers": [{"atoms": 3, "spacing_from_the_partners_first_layer_A": 0.36}, {"atoms": 9, "spacing_from_the_partners_first_layer_A": 2.23}], "pairs_across_the_interface": {"Si-O": {"shortest_A": 1.65, "within_2.12_A": {"pairs_per_nm2": 6.8, "mean_A": 1.7}}, "Si-Si": {"shortest_A": 2.88}, "Ti-O": {"shortest_A": 1.94, "within_2.71_A": {"pairs_per_nm2": 11.9, "mean_A": 2.22}}, "Ti-Si": {"shortest_A": 2.91, "within_3.25_A": {"pairs_per_nm2": 3.4, "mean_A": 3.07}}}, "work_of_parting_one_layer_within_the_wire_J_m2": 3.26, "found_by": "learned potentials' searches over translations and the number of the wire's formula units, with the lowest forms relaxed in r²SCAN. The orientation and termination were chosen, and the interface was kept sharp."}, "doubts": ["Some of these results are doubtful; see the notes after them."], "in_the_perfect_crystal": [{"defect": "S in place of Si, with one Si vacancy", "searched": {"PET-MAD": {"starts": 48, "forms": 20, "paths": 64}, "r²SCAN": {"forms": 6, "paths": 5, "further_tops_looked_at": 1}}, "forms": [{"form": "A", "S": {"neighbours_A": {"Ti": [2.46, 2.48, 2.57, 2.7, 2.75], "Si": [2.64, 2.71, 2.86, 2.94]}, "next_atom_beyond_those_A": 3.18, "Voronoi_volume_A3": 15.5, "from_the_nearest_Si_site_A": 0.05, "Bader_charge_e": -1.17}, "emptiest_Si_site_before_it_was_emptied": {"neighbours_A": {"Si": [2.52, 2.52, 2.67, 2.79, 2.79, 3.19, 3.19, 3.19, 3.19], "Ti": [2.55, 2.55, 2.74, 2.74, 2.78]}, "next_atom_beyond_those_A": 4.18, "Voronoi_volume_A3": 13.9}, "nearest_atom_to_that_site_now_A": 2.47, "S_to_that_A": 2.49, "over_the_lowest_form_eV": {"r²SCAN": 0.0}}, {"form": "B", "S": {"neighbours_A": {"Ti": [2.43, 2.5, 2.6, 2.65, 2.85], "Si": [2.55, 2.74, 2.83, 2.99]}, "next_atom_beyond_those_A": 3.14, "Voronoi_volume_A3": 15.2, "from_the_nearest_Si_site_A": 0.17, "Bader_charge_e": -1.19}, "emptiest_Si_site_before_it_was_emptied": {"neighbours_A": {"Si": [2.52, 2.52, 2.67, 2.79, 2.79, 3.19, 3.19, 3.19, 3.19], "Ti": [2.55, 2.55, 2.74, 2.74, 2.78]}, "next_atom_beyond_those_A": 4.18, "Voronoi_volume_A3": 13.9}, "nearest_atom_to_that_site_now_A": 2.5, "S_to_that_A": 2.62, "over_the_lowest_form_eV": {"r²SCAN": 0.19}}, {"form": "C", "S": {"neighbours_A": {"Ti": [2.51, 2.51, 2.6, 2.6, 2.85], "Si": [2.58, 2.58, 2.97, 2.97]}, "next_atom_beyond_those_A": 3.21, "Voronoi_volume_A3": 15.7, "from_the_nearest_Si_site_A": 0.16, "Bader_charge_e": -1.16}, "emptiest_Si_site_before_it_was_emptied": {"neighbours_A": {"Si": [2.52, 2.52, 2.67, 2.79, 2.79, 3.19, 3.19, 3.19, 3.19], "Ti": [2.55, 2.55, 2.74, 2.74, 2.78]}, "next_atom_beyond_those_A": 4.18, "Voronoi_volume_A3": 13.9}, "nearest_atom_to_that_site_now_A": 2.52, "S_to_that_A": 2.52, "over_the_lowest_form_eV": {"r²SCAN": 0.5}}, {"form": "D", "S": {"neighbours_A": {"Ti": [2.47, 2.48, 2.63, 2.67, 2.74], "Si": [2.62, 2.64, 2.76, 2.92, 2.93]}, "next_atom_beyond_those_A": 3.21, "Voronoi_volume_A3": 14.2, "from_the_nearest_Si_site_A": 0.04, "Bader_charge_e": -1.15}, "emptiest_Si_site_before_it_was_emptied": {"neighbours_A": {"Si": [2.52, 2.52, 2.67, 2.79, 2.79, 3.19, 3.19, 3.19, 3.19], "Ti": [2.55, 2.55, 2.74, 2.74, 2.78]}, "next_atom_beyond_those_A": 4.18, "Voronoi_volume_A3": 13.9}, "nearest_atom_to_that_site_now_A": 2.52, "S_to_that_A": 4.72, "over_the_lowest_form_eV": {"r²SCAN": 0.61}}], "main_hops": [{"hop": 1, "between_forms": ["B", "B"], "atoms_that_move_A": [["S", 2.46]], "S_at_the_top": {"neighbours_A": {"Si": [2.39, 2.58], "Ti": [2.44, 2.45, 2.47, 2.64]}, "next_atom_beyond_those_A": 3.27, "Voronoi_volume_A3": 16.6, "Bader_charge_e": -1.28}, "top_over_its_two_ends_eV": {"r²SCAN": [0.43, 0.43]}, "top_over_the_lowest_form_eV": {"r²SCAN": 0.62}}, {"hop": 2, "between_forms": ["one that isn't listed", "D"], "atoms_that_move_A": [["Si", 2.58]], "Si_at_the_top": {"neighbours_A": {"Si": [2.29, 2.44], "Ti": [2.51, 2.51, 2.6, 2.7]}, "next_atom_beyond_those_A": 3.21, "Voronoi_volume_A3": 16.7, "Bader_charge_e": -0.71}, "top_over_the_lowest_form_eV": {"r²SCAN": 0.89}}, {"hop": 3, "between_forms": ["C", "D"], "atoms_that_move_A": [["Si", 2.57]], "Si_at_the_top": {"neighbours_A": {"Si": [2.3, 2.38], "Ti": [2.5, 2.52, 2.54, 2.75]}, "next_atom_beyond_those_A": 3.11, "Voronoi_volume_A3": 16.7, "Bader_charge_e": -0.74}, "top_over_its_two_ends_eV": {"r²SCAN": [0.39, 0.29]}, "top_over_the_lowest_form_eV": {"r²SCAN": 0.89}}], "lowest_route_in_any_direction": {"hops_in_a_repeat": 18, "repeat_A": 4.78, "highest_hop": 3, "migration_barrier_eV": {"r²SCAN": 0.89, "PBEsol": 0.99, "RPBE": 0.88}}}], "at_the_interface": [{"defect": "S in place of Si, with one Si vacancy", "searched": {"PET-MAD": {"starts": 206, "forms": 237, "paths": 331}, "r²SCAN": {"forms": 32, "paths": 18, "further_tops_looked_at": 14}}, "forms": [{"form": "A", "S": {"height_A": -0.96, "neighbours_A": {"Si": [2.17], "Ti": [2.47, 2.48, 2.52]}, "next_atom_beyond_those_A": 2.98, "Voronoi_volume_A3": 19.3, "from_the_nearest_Si_site_A": 1.35, "Bader_charge_e": -1.36}, "emptiest_Si_site_before_it_was_emptied": {"height_A": -1.45, "neighbours_A": {"Si": [2.41, 2.55, 2.62, 2.99, 3.07, 3.16], "Ti": [2.54, 2.6, 2.82, 2.87]}, "next_atom_beyond_those_A": 3.54, "Voronoi_volume_A3": 18.2}, "nearest_atom_to_that_site_now_A": 1.35, "S_to_that_A": 1.35, "host_atoms_well_off_their_sites": 1, "over_the_lowest_form_eV": {"r²SCAN": 0.0}}, {"form": "B", "S": {"height_A": -0.9, "neighbours_A": {"Si": [2.35], "Ti": [2.4, 2.5, 2.52, 2.52], "O": [2.79]}, "next_atom_beyond_those_A": 3.14, "Voronoi_volume_A3": 16.7, "from_the_nearest_Si_site_A": 1.19, "moment_muB": 0.03}, "emptiest_Si_site_before_it_was_emptied": {"height_A": -1.48, "neighbours_A": {"Ti": [2.4, 2.47, 2.68, 2.72, 2.75], "Si": [2.45, 2.62, 2.79, 2.8]}, "next_atom_beyond_those_A": 3.09, "Voronoi_volume_A3": 14.4}, "nearest_atom_to_that_site_now_A": 1.53, "S_to_that_A": 1.79, "host_atoms_well_off_their_sites": 1, "over_the_lowest_form_eV": {"r²SCAN": 0.04}}, {"form": "C", "S": {"height_A": -1.34, "neighbours_A": {"Ti": [2.29, 2.47, 2.5, 2.57, 2.66], "Si": [2.64]}, "next_atom_beyond_those_A": 2.98, "Voronoi_volume_A3": 15.8, "from_the_nearest_Si_site_A": 0.21}, "emptiest_Si_site_before_it_was_emptied": {"height_A": 0.41, "neighbours_A": {"O": [1.65, 1.75]}, "next_atom_beyond_those_A": 2.29, "Voronoi_volume_A3": 12.3}, "nearest_atom_to_that_site_now_A": 1.28, "S_to_that_A": 3.84, "host_atoms_well_off_their_sites": 2, "over_the_lowest_form_eV": {"r²SCAN": 0.07}}, {"form": "D", "S": {"height_A": -1.06, "neighbours_A": {"Si": [2.18, 2.69], "Ti": [2.41, 2.5, 2.56]}, "next_atom_beyond_those_A": 2.99, "Voronoi_volume_A3": 16.2, "from_the_nearest_Si_site_A": 1.27, "Bader_charge_e": -1.36}, "emptiest_Si_site_before_it_was_emptied": {"height_A": -1.35, "neighbours_A": {"Si": [2.29, 2.49, 2.55, 2.76, 2.93], "Ti": [2.56, 2.65, 2.78, 2.92]}, "next_atom_beyond_those_A": 3.14, "Voronoi_volume_A3": 15.5}, "nearest_atom_to_that_site_now_A": 1.44, "S_to_that_A": 1.57, "host_atoms_well_off_their_sites": 1, "over_the_lowest_form_eV": {"r²SCAN": 0.49}}, {"form": "E", "S": {"height_A": -1.06, "neighbours_A": {"Si": [2.18], "Ti": [2.52, 2.58, 2.61, 2.78]}, "next_atom_beyond_those_A": 2.97, "Voronoi_volume_A3": 16.9, "from_the_nearest_Si_site_A": 0.36, "moment_muB": 0.0}, "emptiest_Si_site_before_it_was_emptied": {"height_A": -1.48, "neighbours_A": {"Ti": [2.4, 2.47, 2.68, 2.72, 2.75], "Si": [2.45, 2.62, 2.79, 2.8]}, "next_atom_beyond_those_A": 3.09, "Voronoi_volume_A3": 14.4}, "nearest_atom_to_that_site_now_A": 1.41, "S_to_that_A": 4.61, "host_atoms_well_off_their_sites": 1, "over_the_lowest_form_eV": {"r²SCAN": 0.68}}, {"form": "F", "S": {"height_A": -1.09, "neighbours_A": {"Si": [2.19, 2.91, 2.92], "Ti": [2.55, 2.63, 2.73, 2.73]}, "next_atom_beyond_those_A": 2.97, "Voronoi_volume_A3": 16.5, "from_the_nearest_Si_site_A": 0.3, "Bader_charge_e": -1.31}, "emptiest_Si_site_before_it_was_emptied": {"height_A": 0.52, "neighbours_A": {"O": [1.68, 1.73]}, "next_atom_beyond_those_A": 2.36, "Voronoi_volume_A3": 11.6}, "nearest_atom_to_that_site_now_A": 1.34, "S_to_that_A": 3.69, "host_atoms_well_off_their_sites": 1, "over_the_lowest_form_eV": {"r²SCAN": 1.28}}, {"form": "G", "S": {"height_A": -1.03, "neighbours_A": {"Si": [2.27], "Ti": [2.58, 2.59, 2.62, 2.81], "O": [3.02]}, "next_atom_beyond_those_A": 3.04, "Voronoi_volume_A3": 18.8, "from_the_nearest_Si_site_A": 0.5, "Bader_charge_e": -1.32}, "emptiest_Si_site_before_it_was_emptied": {"height_A": -1.27, "neighbours_A": {"Si": [2.3, 2.54, 2.56, 2.8, 2.93], "Ti": [2.63, 2.67, 2.81, 2.92]}, "next_atom_beyond_those_A": 3.1, "Voronoi_volume_A3": 15.9}, "nearest_atom_to_that_site_now_A": 1.59, "S_to_that_A": 2.73, "host_atoms_well_off_their_sites": 2, "over_the_lowest_form_eV": {"r²SCAN": 1.36}}], "main_hops": [{"hop": 1, "between_forms": ["one that isn't listed", "one that isn't listed"], "atoms_that_move_A": [["Si", 2.39], ["Si", 1.72], ["Ti", 1.42], ["Si", 1.14]], "Si_at_the_top": {"height_A": -1.16, "neighbours_A": {"Ti": [2.42, 2.42, 2.65, 2.66], "Si": [2.49, 2.85]}, "next_atom_beyond_those_A": 3.12, "Voronoi_volume_A3": 17.5, "Bader_charge_e": -0.8, "moment_muB": 0.03}, "top_over_the_lowest_form_eV": {"r²SCAN": 2.11}}, {"hop": 2, "between_forms": ["F", "D"], "atoms_that_move_A": [["Si", 2.32], ["S", 1.41], ["O", 1.23], ["Si", 0.97]], "S_at_the_top": {"height_A": -0.91, "neighbours_A": {"Si": [2.22, 2.45], "Ti": [2.48, 2.5, 2.5]}, "next_atom_beyond_those_A": 2.97, "Voronoi_volume_A3": 15.9, "Bader_charge_e": -1.34, "moment_muB": 0.0}, "top_over_its_two_ends_eV": {"r²SCAN": [0.92, 1.71]}, "top_over_the_lowest_form_eV": {"r²SCAN": 2.2}}, {"hop": 3, "between_forms": ["G", "E"], "atoms_that_move_A": [["Si", 2.33], ["Si", 1.5], ["Si", 1.32], ["Ti", 1.15], ["Si", 0.87]], "Si_at_the_top": {"height_A": -1.21, "neighbours_A": {"Ti": [2.42, 2.44, 2.6, 2.68], "Si": [2.77, 2.98, 3.0, 3.01]}, "next_atom_beyond_those_A": 3.06, "Voronoi_volume_A3": 17.0, "Bader_charge_e": -0.74, "moment_muB": 0.02}, "top_over_its_two_ends_eV": {"r²SCAN": [0.9, 1.58]}, "top_over_the_lowest_form_eV": {"r²SCAN": 2.26}}], "lowest_route_along_[110]": {"hops_in_a_repeat": 21, "repeat_A": {"[110]": 7.16, "the normal to [110]": 4.13}, "highest_hop": 3, "migration_barrier_eV": {"r²SCAN": 2.26, "PBEsol": 2.14, "RPBE": 2.15}}, "lowest_route_along_the_normal_to_[110]": {"hops_in_a_repeat": 21, "repeat_A": {"[110]": 7.16, "the normal to [110]": 4.13}, "highest_hop": 3, "migration_barrier_eV": {"r²SCAN": 2.26, "PBEsol": 2.14, "RPBE": 2.15}}}], "result": {"in the perfect crystal": {"migration_barrier_eV": {"r²SCAN": 0.89, "PBEsol": 0.99, "RPBE": 0.88}}, "along [110]": {"migration_barrier_eV": {"r²SCAN": 2.26, "PBEsol": 2.14, "RPBE": 2.15}}, "along the normal to [110]": {"migration_barrier_eV": {"r²SCAN": 2.26, "PBEsol": 2.14, "RPBE": 2.15}}, "segregation_energy_eV_negative_if_bound": {"r²SCAN": -2.81, "PBEsol": -2.76, "RPBE": -2.78}, "easiest_top_over_the_lowest_state_in_the_perfect_crystal_eV": {"r²SCAN": -0.56, "PBEsol": -0.62, "RPBE": -0.63}, "easiest_direction_less_the_perfect_crystal_eV": {"r²SCAN": 1.37, "PBEsol": 1.15, "RPBE": 1.26}, "agreement": "The methods agree on the sign. In r²SCAN, PBEsol and RPBE the migration barrier is higher along the interface. They span 0.22 eV, or 16% of the largest.", "with_the_segregation_energy_counted": {"about": "That difference plus the segregation energy is the change in the activation energy of the flux that this defect carries, while it's dilute and in equilibrium with the perfect crystal. A strongly bound one soon fills its sites, and then gains less. Another defect may carry more.", "easiest_direction_less_the_perfect_crystal_eV": {"r²SCAN": -1.45, "PBEsol": -1.61, "RPBE": -1.51}, "agreement": "The methods agree on the sign. In r²SCAN, PBEsol and RPBE that flux has a lower activation energy along the interface. They span 0.16 eV, or 10% of the largest."}, "log10_rates": {"about": "The common logarithm of (kT/h) exp(−E/kT), per second, with that migration barrier as E. The prefactor is assumed, and entropies and correlation are left out, so it may be off by a few powers of ten. It's for a defect that is already there.", "at_100_C": {"easiest direction": {"r²SCAN": -17.6, "PBEsol": -16.0, "RPBE": -16.1, "spread": 1.6}, "perfect crystal": {"r²SCAN": 0.9, "PBEsol": -0.5, "RPBE": 1.0, "spread": 1.5}}, "at_400_C": {"easiest direction": {"r²SCAN": -3.8, "PBEsol": -2.9, "RPBE": -2.9, "spread": 0.9}, "perfect crystal": {"r²SCAN": 6.5, "PBEsol": 5.7, "RPBE": 6.6, "spread": 0.9}}}}, "structures": {"of": "S in place of Si, with one Si vacancy, at the interface, relaxed in r²SCAN", "cell_A": [[7.1153, 4.1324, 0.0], [-7.1577, 4.1324, 0.0], [-1.769, 0.4366, 24.2586]], "interface_at_z_A": 12.13, "symbols": "Ti Ti Ti O O O O O O Si Si Si Si Si Si Si Si Si Ti Ti Ti Ti Ti Ti Ti Ti Ti Ti Ti Ti Ti Ti Ti Ti O O O O O O O O O O O O O O O O O O O O O O O O O O O O O O Si Si Si Si Si Si Si Si Si Si Si Si Si Si Si Si Si Si Si Si Si Si Si Si Si Si Si Si Si Si Si Si Si Si Si Si Si Si Si Si Si Si S", "lowest_form_A": [[-0.74, 3.1, 24.09], [-3.14, 7.23, 24.09], [-5.5, 3.09, 24.1], [-2.79, 7.75, 22.32], [-5.15, 3.6, 22.32], [-0.38, 3.61, 22.32], [-4.78, 6.1, 22.79], [-0.05, 6.12, 22.8], [-2.4, 2.0, 22.81], [-5.93, 4.08, 0.25], [-3.81, 5.6, 0.04], [-1.17, 4.09, 0.25], [0.94, 5.61, 0.06], [3.59, 4.08, 0.24], [-1.42, 1.47, 0.06], [-2.28, 0.86, 21.63], [-4.68, 4.95, 21.62], [0.07, 4.98, 21.63], [-0.18, 0.64, 2.21], [-2.58, 4.77, 2.21], [2.18, 4.77, 2.2], [-4.92, 4.76, 4.41], [-0.16, 4.76, 4.41], [4.59, 4.75, 4.4], [1.01, 6.79, 6.53], [-1.35, 2.64, 6.58], [3.39, 2.66, 6.52], [-3.62, 2.65, 8.65], [1.08, 2.64, 8.65], [-1.34, 6.77, 8.71], [2.22, 4.64, 11.06], [-0.0, 0.62, 10.95], [-2.58, 4.62, 10.77], [-4.92, 4.37, 12.79], [2.06, 4.73, 12.92], [-6.88, 4.68, 12.97], [-2.53, 4.38, 13.06], [-2.97, 6.85, 13.56], [-4.96, 2.97, 13.97], [-0.8, 2.7, 13.94], [3.91, 5.39, 14.81], [-5.66, 5.69, 14.92], [-0.89, 5.65, 14.85], [-3.29, 5.0, 15.5], [1.49, 4.94, 15.5], [-0.84, 0.56, 15.49], [4.27, 3.62, 16.77], [-5.26, 3.71, 16.75], [-0.5, 3.7, 16.7], [-4.78, 6.13, 17.41], [-0.0, 6.14, 17.33], [-2.3, 1.96, 17.25], [2.43, 4.29, 18.61], [-7.12, 4.27, 18.6], [-2.35, 4.25, 18.56], [-2.85, 6.7, 19.2], [-5.21, 2.6, 19.16], [-0.44, 2.59, 19.12], [-3.16, 1.39, 20.37], [-5.56, 5.49, 20.36], [-0.8, 5.47, 20.34], [-3.18, 4.8, 21.05], [1.58, 4.88, 21.07], [-7.94, 4.89, 21.06], [-4.96, 3.35, 2.28], [2.19, 2.04, 2.26], [-0.2, 3.34, 2.28], [-0.21, 6.17, 2.26], [4.56, 3.34, 2.28], [-2.57, 2.03, 2.26], [2.25, 6.14, 4.39], [-2.56, 3.36, 4.39], [-0.12, 2.01, 4.41], [2.16, 3.37, 4.38], [-2.51, 6.14, 4.4], [-0.22, 7.5, 4.39], [3.36, 5.37, 6.54], [-3.7, 4.05, 6.53], [0.99, 1.25, 6.54], [1.06, 4.1, 6.56], [-1.39, 5.4, 6.55], [5.81, 4.05, 6.55], [3.46, 4.04, 8.68], [-1.35, 1.2, 8.76], [-6.09, 4.01, 8.69], [-3.7, 5.42, 8.65], [-1.25, 4.07, 8.7], [1.03, 5.42, 8.73], [4.04, 3.14, 11.93], [-2.56, 1.77, 10.89], [-4.92, 3.23, 10.66], [2.33, 1.89, 10.74], [-1.52, 3.04, 12.51], [-0.08, 3.32, 10.74], [-2.38, 5.52, 14.29], [2.38, 5.54, 14.28], [-0.01, 1.34, 14.35], [4.79, 4.97, 16.09], [-4.76, 5.11, 16.17], [0.02, 5.11, 16.1], [3.36, 3.13, 18.02], [0.95, 7.27, 17.98], [-1.39, 3.12, 17.92], [-2.3, 5.3, 19.79], [2.46, 5.36, 19.82], [-7.06, 5.35, 19.8], [-1.19, 6.64, 11.17]], "top_of_the_easiest_route_A": [[-0.74, 3.1, 24.09], [-3.14, 7.23, 24.09], [-5.5, 3.09, 24.1], [-2.79, 7.75, 22.32], [-5.15, 3.6, 22.32], [-0.38, 3.61, 22.32], [-4.78, 6.1, 22.79], [-0.05, 6.12, 22.8], [-2.4, 2.0, 22.81], [-5.93, 4.08, 0.25], [-3.81, 5.6, 0.04], [-1.17, 4.09, 0.25], [0.94, 5.61, 0.06], [3.59, 4.08, 0.24], [-1.42, 1.47, 0.06], [-2.28, 0.86, 21.63], [-4.68, 4.95, 21.62], [0.07, 4.98, 21.63], [-0.16, 0.68, 2.19], [-2.56, 4.82, 2.19], [2.2, 4.81, 2.19], [-4.91, 4.82, 4.39], [-0.16, 4.82, 4.4], [4.61, 4.8, 4.38], [1.03, 6.89, 6.5], [-1.33, 2.74, 6.51], [3.43, 2.74, 6.51], [-3.66, 2.72, 8.58], [1.11, 2.76, 8.7], [-1.35, 6.88, 8.75], [2.23, 4.65, 10.71], [-0.11, 0.56, 10.93], [-2.44, 5.0, 10.8], [-5.04, 4.32, 12.81], [2.41, 4.45, 12.98], [-7.01, 4.6, 12.94], [-2.63, 4.44, 13.1], [-3.12, 6.81, 13.94], [-5.17, 2.79, 13.9], [-0.92, 2.66, 13.84], [3.83, 5.48, 14.99], [-5.76, 5.61, 14.9], [-0.99, 5.57, 14.97], [-3.4, 4.78, 15.59], [1.4, 4.76, 15.42], [-0.92, 0.55, 15.49], [4.22, 3.53, 16.77], [-5.43, 3.64, 16.74], [-0.56, 3.57, 16.7], [-4.87, 6.08, 17.4], [0.01, 5.97, 17.4], [-2.31, 1.83, 17.4], [2.4, 4.23, 18.62], [-7.19, 4.16, 18.66], [-2.35, 4.17, 18.6], [-2.9, 6.62, 19.18], [-5.19, 2.56, 19.15], [-0.4, 2.53, 19.14], [-3.15, 1.35, 20.35], [-5.54, 5.44, 20.33], [-0.8, 5.46, 20.34], [-3.17, 4.8, 21.08], [1.58, 4.87, 21.08], [-7.92, 4.88, 21.11], [-4.93, 3.4, 2.27], [2.21, 2.08, 2.24], [-0.18, 3.39, 2.29], [-0.19, 6.21, 2.25], [4.58, 3.38, 2.27], [-2.56, 2.08, 2.24], [2.24, 6.19, 4.36], [-2.55, 3.42, 4.36], [-0.09, 2.06, 4.39], [2.2, 3.42, 4.36], [-2.5, 6.2, 4.39], [-0.22, 7.56, 4.37], [3.4, 5.5, 6.45], [-3.67, 4.15, 6.5], [1.01, 1.32, 6.57], [1.07, 4.12, 6.52], [-1.36, 5.51, 6.56], [5.84, 4.16, 6.56], [3.44, 4.25, 8.53], [-1.32, 1.36, 8.69], [-6.01, 4.08, 8.73], [-3.73, 5.43, 8.65], [-1.33, 4.08, 8.68], [1.08, 5.5, 8.59], [-0.35, 3.35, 10.74], [-4.24, 3.02, 10.92], [2.19, 1.78, 10.81], [-1.96, 2.87, 12.5], [0.11, 6.01, 10.69], [3.17, 3.01, 12.58], [-2.48, 5.41, 14.44], [2.37, 5.45, 14.32], [-0.14, 1.32, 14.3], [4.75, 4.92, 16.18], [-4.89, 5.03, 16.18], [-0.02, 4.97, 16.14], [3.3, 3.04, 18.02], [0.89, 7.18, 18.01], [-1.4, 3.03, 17.98], [-2.31, 5.26, 19.81], [2.46, 5.32, 19.81], [-7.06, 5.29, 19.82], [-2.47, 7.63, 11.06]]}, "notes_on_the_results": {"doubts": ["For S in place of Si, with one Si vacancy, at the interface: its highest hop along [110] moves 5 atoms at once, by 7.2 Å in all, in a cell only 8.2 Å wide, so its barrier may depend on that width.", "For S in place of Si, with one Si vacancy, at the interface: its highest hop along the normal to [110] moves 5 atoms at once, by 7.2 Å in all, in a cell only 8.2 Å wide, so its barrier may depend on that width."]}, "run_times": ["search for forms and paths on the learned potential PET-MAD (107 atoms): 4,504 s on 16 vCPUs (AMD EPYC).", "r²SCAN relaxations of forms, paths and saddles in the DFT code, 14 runs (107 atoms): 10 to 243 s each on one H100.", "force constants on the learned potential PET-MAD, from which DFT's optimiser starts, 11 runs (107 atoms): 30 to 281 s each on 8 vCPUs (AMD EPYC, Intel Xeon).", "search for forms and paths on the learned potential PET-MAD, 14 runs (95 to 107 atoms): 2 to 648 s each on 8 vCPUs (AMD EPYC, Intel Xeon).", "r²SCAN single point, with a search for lower electronic states, in the DFT code, 14 runs (95 to 108 atoms): 496 to 1,059 s each on 8 vCPUs (AMD EPYC, AMD EPYC 9755, Intel Xeon).", "r²SCAN single point, with a search for lower electronic states, in the DFT code, in which at least one calculation stopped for want of memory, 5 runs (107 atoms): 501 to 1,607 s each on 8 vCPUs (AMD EPYC, Intel Xeon).", "r²SCAN single point, with a search for lower electronic states, in the DFT code, 5 runs (107 atoms): 41 to 52 s each on one H100.", "PBEsol stresses of the perfect crystal, for its lattice, in the DFT code (6 atoms): 76 s on 16 vCPUs (AMD EPYC).", "PBEsol single point, with a search for lower electronic states, in the DFT code, 9 runs (95 to 108 atoms): 168 to 439 s each on 8 vCPUs (AMD EPYC, AMD EPYC 9755, Intel Xeon).", "RPBE stresses of the perfect crystal, for its lattice, in the DFT code (6 atoms): 59 s on 16 vCPUs (AMD EPYC).", "RPBE single point, with a search for lower electronic states, in the DFT code, 9 runs (95 to 108 atoms): 208 to 552 s each on 8 vCPUs (AMD EPYC, AMD EPYC 9755).", "r²SCAN relaxations of forms, paths and saddles in the DFT code, 10 runs (95 atoms): 172 to 839 s each on 8 vCPUs (AMD EPYC 9755)."]}